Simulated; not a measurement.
{"formula": "Hf2PtGe2", "space_group": "C2/m", "property": "plasma frequency and Fermi velocity", "method": {"name": "r²SCAN", "program": "The DFT code and BoltzTraP2 26.3.1", "known_error": "In our tests on 28 metals, its plasma frequencies missed the measured ones by 13% in the median and were mostly too high, most of all in the magnets Fe and FeSn, at 1.7 and 2.6 times the measured."}, "notes": ["BoltzTraP2 interpolated the bands from 2482 irreducible k-points. The sums over the Fermi surface are at 300 K, without spin–orbit coupling. The plasma frequency is Drude's, unscreened. All electrons are taken to have one mean free path λ, which isn't calculated. Correlations that make electrons heavier are left out."], "structure": {"cell": {"a": 9.999, "b": 4.048, "c": 9.825, "beta": 117.1}, "sites": [["Hf", "4i", 0.0091, 0, 0.1832], ["Hf", "4i", 0.1808, 0, 0.604], ["Pt", "4i", 0.2863, 0, 0.1682], ["Ge", "4i", 0.3602, 0, 0.9475], ["Ge", "4i", 0.455, 0, 0.6101]], "relaxed_in": "r²SCAN", "starting_structure": "a guess, made by putting other elements into a known structure and scaling its cell"}, "values": {"plasma_frequency_eV": 2.63, "rms_fermi_velocity_1e5_m_per_s": 4.22, "resistivity_times_mean_free_path_1e-16_ohm_m2": 32.9, "lowest_plasma_frequency_eV": 2.38, "highest_plasma_frequency_eV": 2.9, "resistivity_times_mean_free_path_along_best_axis_1e-16_ohm_m2": 29.5, "resistivity_times_mean_free_path_along_worst_axis_1e-16_ohm_m2": 40.5}, "ground_state": {"method": "r²SCAN", "program": "dft", "energy_above_hull_meV_per_atom": 114, "magnetic_order": "none"}, "notes_on_the_results": {"notes": ["The plasma frequency is 2.90 eV at 7° from [10−1], 2.59 along b and 2.38 at 9° from [101], with a root mean square of 2.63. On their own k-mesh, these sums have 0.26 states per eV and atom at the Fermi level.", "The resistivity times λ is 29.5 × 10⁻¹⁶ Ω m² at 6° from [10−1], 30.9 along b and 40.5 at 7° from [101], with a harmonic mean of 32.9."]}, "run_times": {"this_property": ["r²SCAN single point with band energies, 8 runs (10 atoms, 288 k-points): from 13 s (bands at 134 k-points) to 80 s (bands at 1,241 k-points) on 16 vCPUs, summing to 5.6 min.", "BoltzTraP2, band interpolation and Boltzmann transport, 4 runs (10 atoms, 6 bands): from 3 s (326 irreducible k-points) to 43 s (2,482 irreducible k-points) on 4 vCPUs (AMD EPYC), summing to 58 s.", "Together these used 94 vCPU-minutes."]}}